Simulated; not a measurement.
{"property": "nucleation of a metal on a surface: a small cluster, flat against heaped", "metal": "Zn", "atoms": 3, "substrate": "monolayer MoS₂", "series": ["Zn clusters on monolayer MoS₂, by the number of atoms", "Clusters of 3 atoms on monolayer MoS₂, by the metal", "Clusters of 3 Zn atoms, by the substrate"], "slab": "It's one free-standing layer. Its cell has 48 atoms.", "method": "Plane-wave PAW DFT, with a dipole correction, a 2×2 k-mesh and 0.03 eV of Gaussian smearing, from which the energies are extrapolated to none. r²SCAN+rVV10 (cutoff 450 eV) chose the structures. PBEsol (420 eV) and rev-vdW-DF2 (420 eV) relaxed those again wherever they give a value, with no wider search. Each of these has its own lattice constant. In the DFT code each final energy had a search for lower electronic states with collinear spins, which doesn't try every magnetic order. There is no spin–orbit, zero-point or thermal term, and no vibrations were calculated. The free atom is in each method's lowest state, which needn't be the real atom's.", "search": "The learned potentials PET-MAD-S v1.6.0 and PET-OMat-S v1.0.0 (with D3) and a third one relaxed 370 random, grown and altered starts, and any that split or came within 4.3 Å of its periodic image was dropped. r²SCAN+rVV10 at 450 eV on a 1×1 k-mesh shifted off Γ began to relax 17 of their low structures, and went on with 6, of which 3 had the full settings. A potential also chose some of the relaxations' steps, but every structure here ends on DFT's own forces (at most 0.06 eV/Å, or 0.08 in the other relaxed methods).", "definitions": "A cluster is heaped if an atom sits on top of others, or stands over 1.2 Å above one and clearly further from the slab, so an upright one counts. Any other is called flat, and can be tilted, puckered or even three-dimensional. Either may be a saddle. One under which a bond of the slab has parted counts apart, as reacted. Reactions, alloying and defects weren't searched for. But for their difference, the energies are of the lower of flat and heaped, and a positive binding is a gain.", "known_errors": "This method missed our own marks against measurements. In r²SCAN+rVV10, dimers' binding on metals had a median error of 47% (0.09 eV; always guessing the measured median gives 34%), too strong in 6 of 14, with the right sign in 10 of 11 changes over 0.1 eV. Lone atoms' binding, nearly all on metals, had a median error of 26% (0.53 eV; always guessing the measured median gives 15%), too strong in 21 of 26, with the right sign in 48 of 62 changes over 0.1 eV. Whether the flat cluster of six is the lower gave the observed wetting in 50 of 59 pairs, and wrongly said 'wets' in 9 and 'does not wet' in 0, while guessing that metals alone are wetted gets 50. No nitride, silica or passivated face was among these. A search of twice the effort from another seed, on 25 random pairs of this sort, ended over 0.1 eV lower for 8 of 129 structures and as much higher for 1 (by at most 1.2 eV, or 11% of that one's binding against free atoms). It found 6 forms that the first hadn't, and missed 3. With a denser mesh (and a metal one layer thicker) or a wider sheet, the binding per atom of 12 clusters of four against free atoms moved by at most 0.09 eV (2%). Heaped less flat moved by at most 0.11 eV (10% of its mean size), but for one case whose new search missed the lowest heap, by 2.0 eV.", "note": "Its heaped form is an upright chain, and not a compact mound.", "energies_eV": {"heaped less flat, for the whole cluster (positive if flat is lower)": {"r²SCAN+rVV10": 0.69, "PBEsol": 0.64, "rev-vdW-DF2": 0.33}, "binding per atom, against lone adatoms": {"r²SCAN+rVV10": 0.28, "PBEsol": 0.3, "rev-vdW-DF2": 0.14}, "binding of the last atom, against a lone adatom": {"r²SCAN+rVV10": 0.6, "PBEsol": 0.62, "rev-vdW-DF2": 0.32}, "energy per atom over the bulk metal": {"r²SCAN+rVV10": 1.21, "PBEsol": 1.12, "rev-vdW-DF2": 0.8}, "binding per atom, against free atoms": {"r²SCAN+rVV10": 0.48, "PBEsol": 0.46, "rev-vdW-DF2": 0.3}}, "agreement_on_the_sign": {"heaped less flat, for the whole cluster (positive if flat is lower)": "all 3 methods agree", "binding per atom, against lone adatoms": "all 3 methods agree"}, "changes_of_form": ["Of the heaped structures that r²SCAN+rVV10 followed, 5 became flat. So the one that is given may be barely stable, or a saddle."], "structures_in_r²SCAN+rVV10": {"surface_cell_ang": [[12.69, 0.0], [6.34, 10.99]], "flat": {"shape": "planar", "raised_atoms": 0, "distances_between_neighbours_ang": [2.62, 2.63, 2.63], "each_atom's_nearest_in_the_slab_ang": ["S 2.87, S 3.15, S 3.16", "S 2.87, S 3.15, S 3.16", "S 2.88, S 3.18, S 3.18"], "heights_over_the_clean_slab's_highest_atom_but_H_ang": [2.44, 2.44, 2.46], "largest_move_of_a_slab_atom_but_H_ang": 0.01, "bader_charge_e": 0.43, "atoms'_Hirshfeld_moments_muB": [0.0, 0.0, 0.0], "moment_of_the_cell_muB": 0.0, "highest_filled_and_lowest_empty_level_on_the_mesh_from_the_vacuum_eV": [-5.35, -4.04], "binding_within_the_cluster_lifted_off_and_frozen_eV": 0.46, "binding_of_that_frozen_cluster_to_the_slab_eV": 0.97, "distance_to_its_periodic_image_ang": 10.1, "atoms_from_its_middle_ang": ["Zn -1.31 0.75 -0.01", "Zn 0.00 -1.51 -0.01", "Zn 1.31 0.76 0.02"], "nearest_slab_atoms_ang": ["S 0.01 0.00 -2.44", "S -3.16 0.00 -2.44", "S -1.58 -2.74 -2.44", "S 1.59 -2.74 -2.44", "S -1.57 2.75 -2.44", "S 1.59 2.75 -2.45", "S 3.17 0.00 -2.45"]}, "heaped": {"shape": "a line", "raised_atoms": 2, "distances_between_neighbours_ang": [2.52, 2.67], "each_atom's_nearest_in_the_slab_ang": ["S 4.66", "S 2.64, S 2.65, S 2.65", "S 6.91"], "heights_over_the_clean_slab's_highest_atom_but_H_ang": [4.43, 1.94, 6.9], "largest_move_of_a_slab_atom_but_H_ang": 0.03, "bader_charge_e": 0.5, "atoms'_Hirshfeld_moments_muB": [0.0, 0.0, 0.0], "moment_of_the_cell_muB": 0.0, "highest_filled_and_lowest_empty_level_on_the_mesh_from_the_vacuum_eV": [-4.2, -3.55], "binding_within_the_cluster_lifted_off_and_frozen_eV": 0.1, "binding_of_that_frozen_cluster_to_the_slab_eV": 0.64, "distance_to_its_periodic_image_ang": 12.0, "atoms_from_its_middle_ang": ["Zn 0.01 -0.22 0.01", "Zn -0.20 -0.55 -2.49", "Zn 0.19 0.77 2.48"], "nearest_slab_atoms_ang": ["S 1.37 -1.47 -4.40", "S -0.21 1.28 -4.40", "S -1.80 -1.47 -4.39"]}}, "lone_adatom": {"binding_against_the_free_atom_eV": {"r²SCAN+rVV10": 0.19, "PBEsol": 0.16, "rev-vdW-DF2": 0.16}, "in_r²SCAN+rVV10": {"each_atom's_nearest_in_the_slab_ang": ["S 3.21"], "heights_over_the_clean_slab's_highest_atom_but_H_ang": [2.64], "largest_move_of_a_slab_atom_but_H_ang": 0.01, "bader_charge_e": 0.1, "atoms'_Hirshfeld_moments_muB": [0.0], "moment_of_the_cell_muB": 0.0, "highest_filled_and_lowest_empty_level_on_the_mesh_from_the_vacuum_eV": [-5.79, -4.22]}}, "free_atom's_unpaired_electrons": {"r²SCAN+rVV10": 0.0, "PBEsol": 0.0, "rev-vdW-DF2": 0.0, "HSE06+D3(BJ)": 0.0}, "bulk_metal_cohesive_energy_eV": {"r²SCAN+rVV10": 1.69, "PBEsol": 1.58, "rev-vdW-DF2": 1.1}, "clean_slab_in_r²SCAN+rVV10": {"band_edges_from_the_vacuum_on_a_3x3_mesh_through_Gamma_eV": [-6.16, -4.39]}, "other_runs": "Those of the lone adatom, the clean slab and the other references are in this pair's record of two atoms, and each smaller cluster's in its own.", "run_times": ["relaxations with a learned potential, and not DFT, 4 runs (51 atoms): 1 to 13 s each on one shared H100.", "search for a cluster's structures on the learned potential PET-MAD-S v1.6.0 (51 atoms): 150 s on 8 vCPUs (Intel Xeon).", "search for a cluster's structures on the learned potential PET-OMat-S v1.0.0 (51 atoms): 110 s on 8 vCPUs (Intel Xeon).", "r²SCAN+rVV10 points of a first look at a cluster, in the DFT code, 7 runs (51 atoms): 63 to 145 s each on 8 vCPUs (AMD EPYC, Intel Xeon).", "r²SCAN+rVV10 points of a first look at a cluster (first steps chosen on PET-MAD-S v1.6.0, corrected to them), in the DFT code, 4 runs (51 atoms): 87 to 126 s each on 8 vCPUs (AMD EPYC, AMD EPYC 9755, Intel Xeon).", "r²SCAN+rVV10 points of a first look at a cluster (first steps chosen on PET-OMat-S v1.0.0, corrected to them), in the DFT code, 6 runs (51 atoms): 88 to 192 s each on 8 vCPUs (AMD EPYC 9755, Intel Xeon).", "r²SCAN+rVV10 points that relax a cluster (first steps chosen on PET-OMat-S v1.0.0, corrected to them), in the DFT code, 4 runs (51 atoms): 58 to 307 s each on 8 vCPUs (AMD EPYC, AMD EPYC 9755).", "r²SCAN+rVV10 points that relax a cluster, in the DFT code, 2 runs (51 atoms): 88 to 152 s each on 8 vCPUs (AMD EPYC 9755).", "r²SCAN+rVV10 points that relax a cluster, with the search for lower states, in the DFT code, 2 runs (51 atoms): 173 to 214 s each on 16 vCPUs (AMD EPYC, Intel Xeon).", "r²SCAN+rVV10 points that relax a cluster, with the search for lower states (first steps chosen on PET-OMat-S v1.0.0, corrected to them), in the DFT code (51 atoms): 462 s on 16 vCPUs (Intel Xeon).", "PBEsol points that relax a cluster, with the search for lower states, in the DFT code, 2 runs (51 atoms): 57 to 162 s each on 16 vCPUs (AMD EPYC 9755, Intel Xeon 6975P-C).", "rev-vdW-DF2 points that relax a cluster, with the search for lower states, in the DFT code, 3 runs (51 atoms): 130 to 180 s each on 16 vCPUs (AMD EPYC, AMD EPYC 9755).", "r²SCAN+rVV10 single points of a cluster lifted off its slab, with the search for lower states, in the DFT code, 2 runs (3 atoms): 55 to 72 s each on 8 vCPUs (AMD EPYC 9755, Intel Xeon)."]}